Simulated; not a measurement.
{"formula": "Mn8N", "space_group": "I4/mmm", "property": "Bader charges", "method": {"name": "r²SCAN, with Bader's analysis of the density", "program": "our DFT code", "known_error": "In our tests on over 100 crystals, our DFT code's and VASP's mean charges of an element differed by 0.01 e in the median, and by about 0.3 e at most, in perchlorates, where our DFT code's match a calculation with all the electrons."}, "notes": ["Sites are numbered by element in the order of the structure's list, and are given only where an element's atoms differ by 0.05 e or more.", "A Bader charge is not an oxidation state: in a salt it's usually smaller, and in an alloy it also counts how the atoms share the space.", "Our own script averages the atoms' charges, and gives any maximum of the density on a bond between two like atoms of a non-metal or metalloid to those atoms.", "Electrons between the atoms, as in an electride, count as an atom's unless the density has a maximum there.", "The remaining notes are on the crystal's structure and ground state.", "r²SCAN can give a metal moments that are too large, or that the real one lacks, and can choose the wrong order.", "r²SCAN's large moments on Mn made several metals' volumes over 5% too large in our tests."], "caution": "The crystal's structure or ground state is in some doubt; see the notes after the results.", "values": {"mean_charges_e": {"Mn": 0.2, "N": -1.63}, "charges_of_unlike_sites_e": {"Mn1": 0.03, "Mn2": 0.26, "Mn3": 0.26}, "mean_basin_volumes_Å3": {"Mn": 14.1, "N": 9.9}}, "structure": {"cell": {"a": 6.128, "c": 6.517}, "sites": [["Mn", "4d", 0, 0.5, 0.25], ["Mn", "4e", 0, 0, 0.2977], ["Mn", "8h", 0.2362, 0.2362, 0], ["N", "2a", 0, 0, 0]], "relaxed_in": "r²SCAN", "starting_structure": "a guess, made by putting other elements into another crystal's structure, and relaxing or resizing it with learned potentials"}, "ground_state": {"method": "r²SCAN", "program": "our DFT code", "energy_above_hull_meV_per_atom": 14, "magnetic_order": "ferrimagnetic"}, "notes_on_the_results": {"notes": ["The remaining notes are on the crystal's structure and ground state.", "The crystal's relaxation moved far from the starting structure.", "The crystal's relaxation began in space group Fm-3m with 9 atoms in the primitive cell, and didn't keep that symmetry.", "Against the structure on which the magnetic orders were first compared, the lowest one's relaxation strains the crystal by up to 17.3% and shifts atoms by up to 0.35 Å."]}, "run_times": {"this_property": ["Our DFT code, r²SCAN single point with Bader charges (9 atoms, 9×9×9 k-mesh, spin-polarised): 60 s on 4 vCPUs (AMD EPYC)."]}}